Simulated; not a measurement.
{"formula": "CaLa2Si2", "space_group": "P4/mbm", "property": "orbital make-up of the electronic states", "method": {"name": "r²SCAN, with Löwdin's projections of the states", "program": "our DFT code", "known_error": "In our tests on 61 crystals, our DFT code and VASP agreed within 0.05 eV on a centre and 1 point on a share nine times in ten, but another choice of orbitals often changes a share by 10 to 60% of itself, and typically moves a centre by 0.1 eV, or by 0.3 for an early metal's d and 0.7 for a metal's p."}, "notes": ["Our DFT code projects the states on free atoms' orbitals, made orthogonal by Löwdin's method, and our own script averages over energy, so counts and shares are approximate.", "A shell's centre is the mean energy of the middle 80% of its filled states, over all its element's atoms, and its marks are the means around their 10% and 90% points. Its count includes its share of the bonds, so a formally empty shell has one too.", "Energies are from the Fermi level, and states are counted down to −12 eV, or −17 for La 5d and Si 3p. A shell may have gaps between its marks, so its centre is a mean and needn't be a level. Weight in a distant band can pull a mark far out, and the centre too.", "Densities of states are of both spins, and are converged to about 5%, except beside narrow peaks and in dips. Those at the Fermi level are averaged over about 0.1 eV, so beside a steep edge they take in its tail.", "The rest of the states lies in shells that aren't named, such as most elements' outer s, or in no orbital, as between the atoms. Most metals' empty p shells aren't projected on, so their neighbours' counts and shares take in part of that weight.", "The empty d shell of Ca is projected on for the shares, and not for the counts.", "The d shells of Ca and La are wide enough to take in part of the neighbours' states, so their weight in the filled states and at the Fermi level can be too high.", "The f shell of La is empty in the free atom, so its count is mixed in from other states, and its weight in the filled states and at the Fermi level depends much on the projection."], "values": {"filled_shells": {"La 5d": {"electrons_per_atom": 2.3, "centre_eV": -1.59, "lower_mark_eV": -5.6, "upper_mark_eV": -0.3}, "La 4f": {"electrons_per_atom": 0.1, "centre_eV": -1.24, "lower_mark_eV": -3.9, "upper_mark_eV": -0.3}, "Si 3p": {"electrons_per_atom": 3.2, "centre_eV": -1.94, "lower_mark_eV": -4.1, "upper_mark_eV": -0.7}}, "states_at_the_fermi_level_per_eV_per_atom": 0.34, "mean_states_per_eV_per_atom_in_ranges_from_the_fermi_level": {"−1.5 to 0 eV": 0.75, "−0.3 to 0 eV": 0.34, "0 to 0.3 eV": 0.38, "0 to 1.5 eV": 0.78}, "shares_at_the_fermi_level_percent": {"La 5d": 63, "Si 3p": 11, "Ca 3d": 10, "La 4f": 5, "the rest": 11}, "states_at_the_fermi_level_per_eV_per_atom_of_its_element": {"Ca 3d": 0.18, "La 5d": 0.54, "La 4f": 0.039, "Si 3p": 0.093}}, "structure": {"cell": {"a": 7.813, "c": 4.538}, "sites": [["Ca", "2a", 0, 0, 0], ["La", "4h", 0.1782, 0.6782, 0.5], ["Si", "4g", 0.3907, 0.8907, 0]], "relaxed_in": "r²SCAN", "starting_structure": "a guess, made by putting other elements into another crystal's structure, and relaxing or resizing it with learned potentials"}, "ground_state": {"method": "r²SCAN", "program": "our DFT code", "energy_above_hull_meV_per_atom": 0, "magnetic_order": "none"}, "notes_on_the_results": {"notes": ["Within 1.5 eV of the Fermi level the density of states, per eV and atom and averaged over about 0.1 eV, is highest (1.53) at +1.25 eV. It stays above half of that from +0.73 to +1.48 eV. Within 1.5 eV of the Fermi level it is lowest (0.32) at −0.10 eV."]}, "run_times": {"this_property": ["Our DFT code, r²SCAN single point with density of states, 2 runs (10 atoms, 200 k-points, 1,215-point k-mesh for the density of states): 16 to 19 s each on 16 vCPUs (AMD EPYC).", "Of these, the runs added for the analysis of the shells (methods run: r²SCAN) used 4.3 vCPU-minutes.", "Of these, the runs added for the analysis of the Fermi level (methods run: r²SCAN) used 5.1 vCPU-minutes.", "A calculation may also rest on runs that weren't added for it."]}}